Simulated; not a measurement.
{"material": "P2₁3 FeSi(110) on F-43m AlSb(110)", "family": "junctions of semiconductors and insulators", "design": {"substrate": "AlSb", "film": "FeSi", "fit": 1}, "method": "One abrupt interface between two stoichiometric slabs in vacuum, at 0 K, with the film strained to the substrate. Indices are on the axes of each space group's standard setting. Each crystal was relaxed beforehand in r²SCAN+rVV10 in VASP. The learned potential PET-MAD ranked its faces and endings, and with D3 chose the arrangement, and but for magnetic metals and some other magnets set the film's thinning and inner displacements and each slab's far face, which DFT holds as they are. r²SCAN+rVV10 in our DFT code (PAW, 480 eV, dipole correction) relaxed up to 6 Å on each side of the interface, and the same atoms of each slab alone, for up to three pairs of endings. The values are those of the pair with the highest work of separation less the cost of its two cuts, which is the potential's less what the bare slabs gain in DFT. Band edges are those of the unstrained bulk crystals in HSE06, plus any spin–orbit shift from r²SCAN in VASP, lined up by the atoms' potentials in each slab's middle, and followed to the interface along any field there.", "check_against_measurements": {"summary": "The valence offsets were compared with published measurements on 103 pairs, whatever face was measured, and the conduction offsets on 40, many of them derived from measured gaps. They were 0.91 and 0.93 eV off (root mean square). Half of the valence offsets were within 0.38 eV, but 19 missed by over 1 eV, and the worst by 3.9 eV. Sorted afterwards, those with a face that is said to be made neutral by a partly filled plane, or with a warning of a field, did no better than predicting no change, and those with a gap of over 6 eV were about 1.2 eV off. The work and the dipole are unchecked. About a fifth of the library was added after this comparison: most of its magnets, ordered alloys and semimetals, every crystal of over 24 atoms, and those with Pr, Nd or a noble gas.", "properties": {"valence offset": {"bar": "missed, with a mean error in a change of 0.92 eV, against a bar of 0.35 and 1.76 for predicting no change", "least_change_taken_as_resolved": "0.95 eV"}, "conduction offset": {"bar": "missed, with a mean error in a change of 0.70 eV, against a bar of 0.35 and 1.42 for predicting no change", "least_change_taken_as_resolved": "0.95 eV"}}}, "known_limit": "Our DFT code often warns that a k-mesh, which is shifted off Γ, lacks the crystal's symmetry. For 107 bulk crystals with that warning, the HSE06 gaps were within 0.1 eV of VASP's. Its effect on the slabs is untested.", "warnings": ["FeSi is taken to have no magnetic order, and so has no spin here, whether or not r²SCAN would give it a moment.", "Nothing tests how far the two crystals would react in time, or whether this interface could be grown. Other faces, endings or oxygen contents can give very different values."], "caution": "Some of these results are doubtful; see the notes after them.", "substrate": {"formula": "AlSb", "space_group": "F-43m", "lattice_lengths_A": [6.165, 6.165, 6.165], "face": "(110)", "cells_in_the_ending": 1, "outer_planes_before_relaxing": "AlSb, AlSb at 2.2 Å", "on_the_relaxed_bare_face": "each element's outermost atom lies at a depth of 0.0 Å for Sb and 0.8 Å for Al", "hse06_gap_eV": 1.55, "r2scan_rvv10_gap_without_spin_orbit_coupling_eV": 1.45, "spin_orbit_coupling_included": true, "bare_ionisation_energy_eV": 5.07, "bare_electron_affinity_eV": 3.52}, "film": {"formula": "FeSi", "space_group": "P2_13", "lattice_lengths_A": [4.399, 4.399, 4.399], "face": "(110)", "cells_in_the_ending": 1, "outer_planes_before_relaxing": "Si, FeSi at 0.6 Å, Fe₂ at 1.3 Å, FeSi at 2.1 Å", "on_the_relaxed_bare_face": "each element's outermost atom lies at a depth of 0.0 Å for Si and 0.6 Å for Fe", "note": "The lattice lengths are the unstrained crystal's, and the bare levels the strained film's.", "hse06_gap_eV": 1.46, "r2scan_rvv10_gap_without_spin_orbit_coupling_eV": 0.33, "spin_orbit_coupling_included": false, "bare_ionisation_energy_eV": 5.95, "bare_electron_affinity_eV": 4.49}, "fit": "1 cell of FeSi(110) on 1 of AlSb(110), with [001] along [1-10], in 26.9 Å² and 86 atoms; the film is strained by −0.9% and −0.9% in the plane and +0.7% along its normal", "values": {"valence_offset_eV": 0.06, "conduction_offset_eV": -0.04, "work_of_separation_J_per_m2": 2.35, "shortest_distance_across_A": 2.37, "interface_dipole_eV": 0.94, "alignment": "between types I and II, as the two conduction edges are nearly level"}, "standard_errors": {}, "definitions": {"valence_offset_eV": "The film's valence edge less the substrate's.", "conduction_offset_eV": "The film's conduction edge less the substrate's.", "work_of_separation_J_per_m2": "The energy to part the interface into two relaxed slabs, with the film still strained.", "shortest_distance_across_A": "The shortest distance between an atom of the substrate and one of the film.", "interface_dipole_eV": "How far joining raises the film's levels against the substrate's, from where a common vacuum level puts them."}, "search": ["the learned potential PET-MAD, with D3's dispersion, relaxed 32 placings, and has a work of separation of 2.40 J/m² for this one", "AlSb ends, before relaxing and in one cell of its face, in AlSb, AlSb at 2.2 Å", "FeSi ends, before relaxing and in one cell of its face, in Si, FeSi at 0.6 Å, Fe₂ at 1.3 Å, FeSi at 2.1 Å", "FeSi is chiral, and the search may have laid it in either hand"], "other_endings": [], "bonding": "shortest distance across 2.37 Å (Fe–Al, the film's atom first); contacts within 1.17 times their covalent radii and 0.7 Å of both atoms' shortest: Fe–Al 11.2 per nm² at 2.37–2.83 Å, Fe–Sb 7.4 per nm² at 2.61–2.65 Å, Si–Al 3.7 per nm² at 2.62 Å, Si–Sb 3.7 per nm² at 2.80 Å", "structure": {"cell_A": [[4.359, 0.0, 0.0], [0.0, 6.165, 0.0], [0.0, 0.0, 61.44]], "symbols": "Al Sb Al Sb Al Sb Al Sb Al Sb Al Sb Al Sb Al Sb Al Sb Al Sb Al Sb Si Fe Si Fe Fe Fe Si Si Si Fe Si Fe Fe Fe Si Si Si Fe Si Fe Fe Fe Si Si Si Fe Si Fe Fe Fe Si Si Si Fe Si Fe Fe Fe Si Si Si Fe Si Fe Fe Fe Si Si Si Fe Si Fe Fe Fe Si Si Si Fe Si Fe Fe Fe Si Si", "substrate_atoms": 22, "positions_from_the_learned_potential_A": [[4.35, 0.49, 7.7], [2.18, 1.73, 6.89], [2.18, 3.06, 9.22], [0.0, 4.61, 9.36], [4.36, 0.02, 11.52], [2.18, 1.57, 11.47], [2.18, 3.08, 13.68], [0.0, 4.62, 13.68], [0.0, 0.0, 15.86], [2.18, 1.54, 15.86], [2.18, 3.08, 18.04], [0.0, 4.62, 18.04], [0.0, 0.0, 20.22], [2.18, 1.54, 20.22], [2.18, 3.08, 22.4], [0.0, 4.62, 22.4], [4.35, 6.15, 24.58], [2.17, 1.5, 24.53], [2.2, 3.12, 26.6], [0.02, 4.65, 26.79], [3.75, 5.23, 29.39], [2.8, 1.58, 28.75], [3.69, 5.48, 54.55], [1.52, 6.02, 53.97], [2.79, 1.71, 53.96], [0.59, 2.2, 53.31], [2.77, 3.85, 53.15], [3.73, 0.07, 52.4], [0.64, 4.35, 52.61], [1.47, 0.72, 51.87], [3.64, 2.31, 51.5], [1.53, 2.97, 50.92], [2.84, 4.78, 50.92], [0.57, 5.35, 50.21], [2.75, 0.75, 50.04], [3.72, 3.13, 49.36], [0.65, 1.3, 49.35], [1.46, 3.82, 48.79], [3.64, 5.36, 48.37], [1.54, 6.05, 47.8], [2.84, 1.71, 47.8], [0.57, 2.27, 47.09], [2.75, 3.82, 46.94], [3.72, 0.04, 46.23], [0.66, 4.38, 46.23], [1.46, 0.73, 45.66], [3.64, 2.28, 45.24], [1.54, 2.97, 44.66], [2.84, 4.79, 44.67], [0.57, 5.36, 43.96], [2.75, 0.73, 43.81], [3.72, 3.12, 43.1], [0.66, 1.3, 43.1], [1.46, 3.82, 42.53], [3.64, 5.36, 42.11], [1.54, 6.05, 41.53], [2.84, 1.71, 41.53], [0.57, 2.27, 40.83], [2.75, 3.82, 40.67], [3.72, 0.04, 39.97], [0.66, 4.38, 39.96], [1.46, 0.73, 39.39], [3.64, 2.28, 38.97], [1.54, 2.97, 38.4], [2.84, 4.79, 38.4], [0.57, 5.36, 37.69], [2.75, 0.73, 37.54], [3.72, 3.12, 36.83], [0.66, 1.3, 36.83], [1.46, 3.82, 36.26], [3.64, 5.36, 35.84], [1.54, 6.05, 35.27], [2.84, 1.71, 35.28], [0.57, 2.26, 34.58], [2.75, 3.82, 34.42], [3.72, 0.05, 33.72], [0.65, 4.39, 33.73], [1.47, 0.71, 33.13], [3.64, 2.28, 32.75], [1.54, 2.96, 32.2], [2.83, 4.82, 32.12], [0.58, 5.34, 31.46], [2.79, 0.78, 31.25], [3.73, 3.12, 30.6], [0.69, 1.29, 30.68], [1.51, 3.78, 30.11]], "relaxed_positions_A": [[4.35, 0.49, 7.7], [2.18, 1.73, 6.89], [2.18, 3.06, 9.22], [0.0, 4.61, 9.36], [4.36, 0.02, 11.52], [2.18, 1.57, 11.47], [2.18, 3.08, 13.68], [0.0, 4.62, 13.68], [0.0, 0.0, 15.86], [2.18, 1.54, 15.86], [2.18, 3.08, 18.04], [0.0, 4.62, 18.04], [0.0, 0.0, 20.22], [2.18, 1.54, 20.22], [2.18, 3.08, 22.4], [0.0, 4.62, 22.4], [4.37, 6.12, 24.6], [2.19, 1.47, 24.52], [2.21, 3.06, 26.61], [0.05, 4.6, 26.8], [3.81, 5.31, 29.39], [2.75, 1.58, 28.81], [3.68, 5.57, 54.6], [1.51, 6.1, 54.02], [2.78, 1.8, 54.02], [0.58, 2.29, 53.37], [2.75, 3.94, 53.2], [3.72, 0.16, 52.46], [0.62, 4.43, 52.66], [1.45, 0.8, 51.93], [3.63, 2.39, 51.55], [1.51, 3.06, 50.97], [2.82, 4.87, 50.97], [0.56, 5.44, 50.26], [2.74, 0.83, 50.09], [3.71, 3.21, 49.41], [0.64, 1.39, 49.41], [1.44, 3.9, 48.85], [3.62, 5.44, 48.43], [1.53, 6.14, 47.85], [2.83, 1.79, 47.85], [0.55, 2.36, 47.15], [2.73, 3.9, 46.99], [3.71, 0.13, 46.29], [0.65, 4.47, 46.29], [1.44, 0.82, 45.71], [3.62, 2.36, 45.29], [1.53, 3.05, 44.72], [2.83, 4.87, 44.72], [0.55, 5.44, 44.01], [2.73, 0.82, 43.86], [3.71, 3.21, 43.15], [0.65, 1.39, 43.15], [1.44, 3.9, 42.58], [3.62, 5.44, 42.16], [1.53, 6.14, 41.59], [2.83, 1.79, 41.59], [0.55, 2.36, 40.88], [2.73, 3.9, 40.73], [3.71, 0.13, 40.02], [0.65, 4.47, 40.02], [1.44, 0.82, 39.45], [3.62, 2.36, 39.03], [1.53, 3.05, 38.46], [2.83, 4.87, 38.46], [0.55, 5.44, 37.75], [2.73, 0.82, 37.6], [3.71, 3.21, 36.89], [0.65, 1.39, 36.89], [1.44, 3.9, 36.32], [3.62, 5.44, 35.9], [1.53, 6.14, 35.33], [2.82, 1.8, 35.33], [0.55, 2.36, 34.63], [2.73, 3.91, 34.47], [3.7, 0.13, 33.77], [0.64, 4.48, 33.77], [1.44, 0.8, 33.19], [3.62, 2.37, 32.8], [1.53, 3.04, 32.24], [2.82, 4.9, 32.16], [0.56, 5.42, 31.49], [2.75, 0.87, 31.36], [3.71, 3.19, 30.63], [0.67, 1.36, 30.67], [1.5, 3.86, 30.15]], "largest_force_eV_per_A": 0.039}, "notes_on_the_results": {"warnings": ["Alone, the slab of FeSi has states deep in its gap, as a face that isn't fully reconstructed does. Its bare levels, the dipole and the work may therefore be far from a real surface's, and so may the line-up where the crystals hardly bond.", "The joined cell has next to no gap in r²SCAN, so the offsets depend on how the states there are filled."]}, "run_times": ["structure search with the learned potential PET-MAD and D3 (86 atoms): 143 s on 16 vCPUs (AMD EPYC).", "r²SCAN+rVV10 potentials and edges of a bulk crystal in our DFT code, 2 runs (2 to 8 atoms): 6 to 8 s each on 16 vCPUs (AMD EPYC).", "HSE06 band edges of a bulk crystal in our DFT code, 2 runs (2 to 8 atoms): 10 to 15 s each on 16 vCPUs (AMD EPYC).", "r²SCAN+rVV10 relaxation of a slab in our DFT code, 3 runs (22 to 86 atoms): 28 to 492 s each on 16 vCPUs (AMD EPYC).", "r²SCAN+rVV10 single point of a slab in our DFT code, 3 runs (22 to 86 atoms): 12 to 125 s each on 16 vCPUs (AMD EPYC)."]}